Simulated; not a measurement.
{"title": "Diffusion of Ge through W₂C, as an interstitial", "series": ["Ge in conducting carbides, between the sites", "Guests in W₂C, between the sites"], "method": "Plane-wave PAW DFT in our DFT code, in a neutral periodic cell of the ideal crystal, of fixed size, at 0 K, with no zero-point energy or spin–orbit coupling. The learned potential PET-OMat-S 1.0 proposed starting structures, and gives none of the values. r²SCAN relaxed them with quicker settings: a 2×2×2 k-mesh, a smearing of 0.2 eV, coarser grids, larger cores for a host's late metals, and plane waves that fade out around 390 eV. r²SCAN's energies are single points at those structures, on a 6×6×6 mesh (interpolated from a coarser one) with that cutoff at 390 eV and a search for lower electronic and magnetic states, and are extrapolated from a smearing of 0.1 eV to none. PBEsol, RPBE and optB86b-vdW gave single points on the coarse mesh, with spin only where r²SCAN has moments and with those structures stretched to each one's own lattice, and take r²SCAN's correction for the mesh.", "search": "The potential found 21 forms and tried 87 paths between them. r²SCAN then made 28 relaxations, screened the saddles that could matter by single points, and made 19 climbing-image elastic bands, from bent starts. No saddle's vibrations were calculated. The search lets the guest push out a host atom that stays near, but adds no other defect to the ideal crystal. This is diffusion through the perfect lattice, while in a real film grain boundaries are often much faster.", "definitions": "The migration barrier is the highest saddle of the lowest path found on which the guest can travel without end, over the defect's lowest form. The highest saddle over the guest's own element is the solution energy plus the barrier. The guest comes from diamond-cubic Ge. The host's formation energy takes its carbon from diamond. A relaxation volume is by how much the defect would swell the crystal at a fixed shape (which the bulk modulus also assumes), and directions are on the conventional cell's three axes.", "known_errors": "Interstitials' barriers in compounds haven't been checked against measurements. In tests, a final mesh 1.6 times as dense moved 9 barriers by 0.01 eV on average (0.4% of their size, and 0.03 eV at most), and 21 vacancies' formation energies by 0.03 eV on average (1.4% of their size, and 0.13 eV at most). Cells of twice the size moved 14 barriers by 0.09 eV on average (3.0% of their size, and 0.39 eV at most), and 12 vacancies' formation energies by 0.07 eV on average (2.3% of their size, and 0.29 eV at most). VASP in our DFT code's place moved 7 barriers by 0.01 eV on average (0.3% of their size, and 0.02 eV at most), and 4 vacancies' formation energies by 0.01 eV on average (0.3% of their size, and 0.02 eV at most). The search can miss a lower path or form. Of 53 routes that a test searched again, twice as hard and with other potentials, 4 ended with a saddle or a resting form over 0.1 eV lower, and 2 with one that much higher, by up to 23% of the barrier. ", "host": {"name": "W₂C", "structure": "ε-Fe₂N type, a hexagonal metal with half its octahedral holes filled", "space_group": "P-31m (162)", "r²SCAN lattice constants, Å": [5.226, 5.226, 4.745], "r²SCAN bulk modulus, GPa": 352, "supercell": "108 sites, at least 11.48 Å from their images", "formation energy, eV per atom": {"r²SCAN": -0.03, "PBEsol": -0.08, "RPBE": -0.05, "optB86b-vdW": -0.07}, "r²SCAN mean Bader charges, e": {"W": 0.89, "C": -1.78}, "r²SCAN chemical potentials, in eV from the pure elements'": {"W-rich": {"W": 0.0, "C": -0.08}, "C-rich": {"W": -0.04, "C": 0.0}}}, "values": {"migration barrier, eV": {"r²SCAN": 0.83, "PBEsol": 0.94, "RPBE": 0.79, "optB86b-vdW": 0.85}, "solution energy, eV": {"r²SCAN": 5.28, "PBEsol": 4.97, "RPBE": 5.23, "optB86b-vdW": 4.93}, "highest saddle over the guest's own element, eV": {"r²SCAN": 6.11, "PBEsol": 5.92, "RPBE": 6.02, "optB86b-vdW": 5.78}, "directions": "That barrier is for travel within the (0 0 1) plane or any equivalent.", "migration barrier in all three dimensions, eV": {"r²SCAN": 2.38, "PBEsol": 2.54, "RPBE": 2.28, "optB86b-vdW": 2.39}, "agreement": "r²SCAN, PBEsol, RPBE and optB86b-vdW put the migration barrier from 0.79 to 0.94 eV, a spread of 18% of r²SCAN's value."}, "rates": {"about": "Each is log₁₀ of a rate in s⁻¹, as ν exp(−E/kT) with that functional's energy. ν is 2.1 THz, the frequency in a sine-shaped well of the limiting hop's r²SCAN height, length and mass. That leaves out the entropy and the number of equivalent hops, which can add two or more decades, and an error of 0.1 eV is 0.75 decades at 400 °C.", "one interstitial's passages over the highest saddle": {"100 °C": {"r²SCAN": 1.1, "PBEsol": -0.4, "RPBE": 1.7, "optB86b-vdW": 0.8}, "400 °C": {"r²SCAN": 6.1, "PBEsol": 5.2, "RPBE": 6.4, "optB86b-vdW": 5.9}, "800 °C": {"r²SCAN": 8.4, "PBEsol": 7.9, "RPBE": 8.6, "optB86b-vdW": 8.3}}}, "the lowest form, in r²SCAN": {"form": "The guest lies off the sites, 2.08 Å from the nearest.", "guest's nearest atoms' distances, Å": {"C": [2.23, 2.39], "W": [2.45, 2.45, 2.45, 2.46, 2.46, 2.46]}, "guest's Bader charge, e": -0.15, "guest's Bader volume, Å³": 12.5, "guest's moment, μB": 0.0, "relaxation volume, Å³": 14.2, "atoms around the guest (x y z from it, Å)": "C 0.00 0.00 2.23; C 0.00 0.00 -2.39; W 1.03 -1.79 1.32; W -2.07 0.00 1.32; W 1.03 1.79 1.32; W -1.01 1.75 -1.42; W -1.01 -1.75 -1.42; W 2.02 0.00 -1.42; C -2.63 1.52 -0.06; C 0.00 3.03 -0.06; C -2.63 -1.52 -0.06; C 0.00 -3.03 -0.06; C 2.63 -1.52 -0.06; C 2.63 1.52 -0.06"}, "the highest saddle, in r²SCAN": {"on a hop in which": "the guest moves 3.01 Å", "guest's nearest atoms' distances, Å": {"W": [2.28, 2.28, 2.61, 2.61, 2.62, 2.62], "C": [2.75, 2.76, 2.84, 2.84, 2.85, 2.85]}, "guest's Bader charge, e": -0.28, "guest's Bader volume, Å³": 13.2, "guest's moment, μB": 0.0, "relaxation volume, Å³": 16.8, "atoms around the guest (x y z from it, Å)": "W 1.52 0.00 -1.69; W -1.51 0.00 1.70; W -1.79 1.49 -1.19; W -1.79 -1.49 -1.19; W 1.79 -1.49 1.20; W 1.79 1.49 1.20; C -2.75 0.00 0.00; C 2.76 0.00 0.01; C 0.05 1.49 -2.42; C 0.05 -1.49 -2.42; C -0.05 1.49 2.43; C -0.05 -1.49 2.43; W 0.86 2.98 -1.21; W 0.86 -2.98 -1.21; W -0.85 2.99 1.22; W -0.85 -2.99 1.22"}, "path": {"about": "Energies here are r²SCAN's with the quicker settings, over form A, which is the lowest with the final ones. These hops can be repeated without end, and each round advances the guest by 2.61 Å along [0 1 0] on average.", "forms": {"A": {"energy, eV": 0.0, "form": "The guest lies off the sites, 2.08 Å from the nearest."}, "B": {"energy, eV": 0.32, "form": "The guest lies off the sites, 2.1 Å from the nearest."}}, "hops": [{"from": "B", "to": "B", "in which": "the guest moves 3.01 Å", "top, eV": 0.9}]}, "run_times": ["r²SCAN relaxation of the perfect supercell, in our DFT code (108 atoms): 67 s on 16 vCPUs (AMD EPYC).", "r²SCAN single points at the full cutoff, on the fine mesh with a search for lower electronic states, and on the coarse mesh, in our DFT code (108 atoms): 390 s on 32 vCPUs (AMD EPYC).", "single points in PBEsol, RPBE, optB86b-vdW, in our DFT code (108 atoms): 149 s on 8 vCPUs (AMD EPYC).", "relaxations of a reference crystal or molecule in each functional, in our DFT code, 8 runs (1 to 9 atoms): 4 to 70 s each on 8 vCPUs (AMD EPYC).", "a search for forms and paths with the learned potential PET-OMat-S 1.0, which only proposes structures (109 atoms): 1,953 s on 8 vCPUs (Intel Xeon).", "a stretch of the search for the lowest path, which is many r²SCAN relaxations and elastic bands, in our DFT code (109 atoms): 554 s on one H100.", "r²SCAN single points at the full cutoff, on the fine mesh with a search for lower electronic states, and on the coarse mesh, in our DFT code, 4 runs (109 atoms): 28 to 40 s each on one H100.", "single points in PBEsol, RPBE, optB86b-vdW, in our DFT code (109 atoms): 25 s on one H100."]}